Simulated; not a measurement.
{"series": "Two layers of WSi₂N₄, parallel", "what_changes": "the vertical field", "about": "These values are gathered from the members' own records, and the series may have further members that aren't given here. A pair of members is compared in the methods that have both. The methods disagree on it if two put it in opposite orders, each by more than any stated margin, and it's otherwise too close to tell if one is within that margin. Signs are counted likewise. A percentage is null where the mean size is within the margin. Agreement between methods doesn't show that they're right.", "quantities": [{"quantity": "the gap in the first hollow (AbBcBbA BcCaCcB), in eV", "methods_and_checks": ["Plane-wave PAW DFT in VASP, for free-standing layers with static nuclei, each in its method's own structure. Any values in HSE06 or the RPA are instead single points on the r²SCAN+rVV10 structures. Each layer's type of structure is assumed, and it may never have been made in that form. A stacking's letters are its planes' sites from the bottom, with capitals for the anions and a space between layers. A step is the electrostatic potential in the vacuum above less that below. The response to a field wasn't checked against measurements. The atoms are held."], "members": [{"member": "−2 V/nm", "r²SCAN+rVV10": 1.658, "LDA": 1.48, "HSE06": 2.122}, {"member": "−1 V/nm", "r²SCAN+rVV10": 1.89, "LDA": 1.702}, {"member": "−0.4 V/nm", "r²SCAN+rVV10": 2.027, "LDA": 1.833}, {"member": "0 V/nm", "r²SCAN+rVV10": 2.115, "LDA": 1.918, "HSE06": 2.597}, {"member": "+0.4 V/nm", "r²SCAN+rVV10": 2.194, "LDA": 1.994}, {"member": "+1 V/nm", "r²SCAN+rVV10": 2.145, "LDA": 1.965}, {"member": "+2 V/nm", "r²SCAN+rVV10": 1.922, "LDA": 1.754, "HSE06": 2.378}], "agreement": {"margin": 0.003, "all methods": {"on_each_member's_sign": {"agree": 7, "disagree": 0}, "on_each_pair's_order": {"agree": 21, "disagree": 0}}, "LDA against r²SCAN+rVV10": {"on_each_member's_sign": {"agree": 7, "disagree": 0}, "on_each_pair's_order": {"agree": 21, "disagree": 0}, "mean_difference": -0.186, "mean_absolute_difference_as_percent_of_the_mean_size": 9.4, "mean_absolute_difference_in_changes_between_members_as_percent_of_their_mean_size": 6.4}, "HSE06 against r²SCAN+rVV10": {"on_each_member's_sign": {"agree": 3, "disagree": 0}, "on_each_pair's_order": {"agree": 3, "disagree": 0}, "mean_difference": 0.467, "mean_absolute_difference_as_percent_of_the_mean_size": 24.6, "mean_absolute_difference_in_changes_between_members_as_percent_of_their_mean_size": 5.7}}}, {"quantity": "the energy of the bridge over the first hollow (AbBcBbA BcCaCcB), in meV per cell"}]}